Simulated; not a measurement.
{"formula": "HfPdIn", "space_group": "P-62c", "property": "orbital make-up of the electronic states", "method": {"name": "r²SCAN, with Löwdin's projections of the states", "program": "our DFT code", "known_error": "In our tests on 61 crystals, our DFT code and VASP agreed within 0.05 eV on a centre and 1 point on a share nine times in ten, but another choice of orbitals often changes a share by 10 to 60% of itself, and typically moves a centre by 0.1 eV, or by 0.3 for an early metal's d and 0.7 for a metal's p."}, "notes": ["Our DFT code projects the states on free atoms' orbitals, made orthogonal by Löwdin's method, and our own script averages over energy, so counts and shares are approximate.", "A shell's centre is the mean energy of the middle 80% of its filled states, over all its element's atoms, and its marks are the means around their 10% and 90% points. Its count includes its share of the bonds, so a formally empty shell has one too.", "Energies are from the Fermi level, and states are counted down to −12 eV, or −17 for Hf 5d, In 5s and In 5p. A shell may have gaps between its marks, so its centre is a mean and needn't be a level. Weight in a distant band can pull a mark far out, and the centre too.", "Densities of states are of both spins, and are converged to about 5%, except beside narrow peaks and in dips. Those at the Fermi level are averaged over about 0.1 eV, so beside a steep edge they take in its tail.", "The rest of the states lies in shells that aren't named, such as most elements' outer s, or in no orbital, as between the atoms. Most metals' empty p shells aren't projected on, so their neighbours' counts and shares take in part of that weight.", "These states are calculated without spin–orbit coupling, which would split Hf 5d and In 5p."], "structure": {"cell": {"a": 7.467, "c": 7.095}, "sites": [["Hf", "6h", 0.0191, 0.4096, 0.25], ["Pd", "2b", 0, 0, 0.25], ["Pd", "4f", "1/3", "2/3", 0.5355], ["In", "6g", 0.73, 0, 0]], "relaxed_in": "r²SCAN", "starting_structure": "a guess, made by putting other elements into another crystal's structure, and relaxing or resizing it with learned potentials"}, "values": {"filled_shells": {"Hf 5d": {"electrons_per_atom": 2.9, "centre_eV": -2.36, "lower_mark_eV": -5.7, "upper_mark_eV": -0.4}, "Pd 4d": {"electrons_per_atom": 9.2, "centre_eV": -3.87, "lower_mark_eV": -4.9, "upper_mark_eV": -2.5}, "In 5s": {"electrons_per_atom": 1.1, "centre_eV": -6.38, "lower_mark_eV": -8.5, "upper_mark_eV": -2.2}, "In 5p": {"electrons_per_atom": 2.4, "centre_eV": -2.98, "lower_mark_eV": -6.4, "upper_mark_eV": -0.6}}, "states_at_the_fermi_level_per_eV_per_atom": 0.36, "mean_states_per_eV_per_atom_in_ranges_from_the_fermi_level": {"−1.5 to 0 eV": 0.56, "−0.3 to 0 eV": 0.39, "0 to 0.3 eV": 0.37, "0 to 1.5 eV": 0.56}, "shares_at_the_fermi_level_percent": {"Hf 5d": 61, "In 5p": 15, "Pd 4d": 12, "In 5s": 2, "the rest": 10}, "states_at_the_fermi_level_per_eV_per_atom_of_its_element": {"Hf 5d": 0.66, "Pd 4d": 0.13, "In 5s": 0.019, "In 5p": 0.16}}, "ground_state": {"method": "r²SCAN", "program": "our DFT code", "energy_above_hull_meV_per_atom": 0, "magnetic_order": "none"}, "notes_on_the_results": {"notes": ["Within 1.5 eV of the Fermi level the density of states, per eV and atom and averaged over about 0.1 eV, is highest (1.04) at +1.45 eV. Within 1.5 eV of the Fermi level it is lowest (0.31) at +0.80 eV."]}, "run_times": {"this_property": ["Our DFT code, r²SCAN single point with density of states (18 atoms, 180 k-points, 10×10×10 k-mesh for the density of states): 2.9 min on 16 vCPUs (Intel Xeon)."]}}